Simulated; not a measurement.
{"property": "binding of a point defect to a dislocation", "host": "Ta", "host_structure": "bcc", "dislocation": "1/2⟨111⟩ edge dislocation", "burgers_vector": "1/2⟨111⟩, 2.84 Å long", "line": "⟨112⟩", "glide_plane": "{110}", "defect": "interstitial N", "series": ["Interstitials at the 1/2⟨111⟩ edge dislocation in Ta, by defect", "Interstitial N at the dislocations of Ta, by dislocation", "Interstitial N at the 1/2⟨111⟩ edge dislocation in bcc elements, by host"], "definition": "The defect's energy in the perfect crystal less that at its best place found at the core, each over the same cell without it, so that a positive value means attraction. The defect is defined by the atoms added and removed, and may take any shape.", "cell": "A periodic cell of 414 atoms, 8.0 Å long along the line, has two straight dislocations of opposite sign. Each lies 20 Å from the nearest other, and the cell was strained to cancel its mean normal stresses across the line, which leaves shear stresses of up to 0.3 GPa. One dislocation takes the defect.", "method": "Plane-wave PAW DFT in our DFT code, at 0 K, with no vibrations or spin–orbit coupling. Every run has a cutoff of 330 eV (the middle of its fade, and below the program's default for many elements), with our DFT code's larger frozen core for Ta, and Gaussian smearing of 0.25 eV. PBEsol relaxed the structures, at its own lattice. The values in r²SCAN and RPBE are single points on those, scaled to each one's own volume. Each supercell's energy follows our DFT code's search for lower electronic states, magnetic ones included. The reference is a perfect supercell of 216 atoms with the same length along the line. Forces are under 0.02 eV/Å, with the atoms over 11 Å across the line from the defect held, on a 1×1×2 k-mesh that is shifted by a quarter step. Half-shifted meshes of 2×2×8 and 3×3×8 in the two cells, run from the same moments with no new search, change PBEsol's binding by -0.08 eV, which is added to each method's value. They also decide between places within 0.08 eV.", "search": "At the core the learned potential PET-MAD made 88 relaxations, from unlike hollows and other places and from random leaps. DFT relaxed 3 structures: the lowest of those. The perfect crystal was searched likewise, with 1 in DFT.", "known_errors": "This kind of calculation narrowly missed its check against measurements. r²SCAN gave 9 of 13 bindings within a factor of 1.5 (median error 18%), while H in Al, N in Fe, O in Ta and Ag in Al were 36 to 70% too weak. Differences between like cases had 13 of 16 signs right, but a median error of 53%, where 50% was allowed. That covers only the hosts Al, Fe, Ni, Cu, Ag, Ta and W. In a test with embedded-atom potentials, this cell bound a vacancy 8% more strongly in W and 2% more strongly in Fe than a cell over twice as wide. In 5 DFT repeats, a line at least half as long again changed the binding by 0.015 eV (3%) on average. In 11 random cases, a search twice as wide and from another seed changed none by over 0.03 eV (3%). On nine bindings in Al, Cu, Mo and W, eight of them in smaller cells, r²SCAN in VASP differed by 0.012 eV (2%) on average, and by at most 0.035 eV (9%). On 27 in Al, Nb and Ta it differed by 0.029 eV (4%) on average, and most for Fe, whose moments differed too: by 0.12 eV (14%) in Ta, and by 0.23 eV in Nb, where our DFT code found no binding. In 58 tests of r²SCAN, PBEsol and RPBE on small cells, these settings gave forces within 0.5% of those at 600 eV with the default cores.", "binding_energy_eV": {"PBEsol": 0.36, "r²SCAN": 0.28, "RPBE": 0.3}, "agreement": "All find attraction. They span 0.08 eV, or 26% of their mean size.", "by_place": {"about": "PBEsol's binding at each unlike place that it relaxed, on the relaxations' mesh, plus the finer meshes' change of the best place's binding. So the other rows can be 0.1 eV off.", "columns": ["x from the core's middle (Å)", "y", "the clean site's volume (% over the crystal's)", "nearest atoms", "binding (eV)"], "rows": [[3.0, 0.8, 2.5, "6 Ta at 2.09–2.24 Å", 0.36], [-0.5, 2.9, 7.2, "6 Ta at 2.06–2.30 Å", 0.21], [3.7, 1.9, 4.4, "6 Ta at 2.05–2.30 Å", 0.11]]}, "structures_in_PBEsol": {"about": "Of the main states. Atoms are given in Å from the guest, with z along the line, and at the core y normal to {110}. The crystal's nearest neighbours are 2.84 Å apart. An interstitial's clean site is the six nearest atoms of the clean cell. A Löwdin charge depends on its basis, and suits only a comparison of the two places.", "clean_core": {"atoms_unlike_the_crystal's_by_common_neighbour_analysis_in_8.04_ang_of_line": {"other": 13}}, "at_the_core": {"ang_from_the_core's_middle": 3.1, "side": "on the glide plane", "clean_site's_Voronoi_volume_percent_over_the_crystal's": 2.5, "nearest_atoms": "6 Ta at 2.09–2.24 Å", "host_atoms_that_moved_over_0.3_bonds": 0, "Lowdin_charge_e": -0.59, "moment_added_to_the_cell_muB": 0.0, "atoms": ["N 0.00 0.00 0.00", "Ta -1.61 1.08 -0.77", "Ta 1.39 -1.34 0.84", "Ta 1.62 1.20 -0.65", "Ta -1.33 -1.47 0.75", "Ta -0.31 1.06 1.93", "Ta 0.33 -1.23 -1.84", "Ta -2.28 -1.45 -2.02", "Ta 0.46 3.41 0.62", "Ta 2.71 1.25 2.01", "Ta 0.67 1.16 -3.37", "Ta -0.50 -1.33 3.46", "Ta 3.04 -1.07 -1.95", "Ta -0.38 -3.76 -0.67", "Ta -0.55 3.34 -2.08", "Ta -3.93 -1.41 0.47", "Ta 4.02 -1.01 0.69", "Ta -2.57 3.29 0.60", "Ta 2.15 -1.13 3.46", "Ta -3.66 1.03 1.89"]}, "in_the_perfect_crystal": {"nearest_atoms": "6 Ta at 2.01–2.22 Å", "host_atoms_that_moved_over_0.3_bonds": 0, "Lowdin_charge_e": -0.58, "moment_added_to_the_cell_muB": 0.0, "atoms": ["N 0.00 0.00 0.00", "Ta 1.16 1.41 0.83", "Ta -1.16 -1.41 -0.83", "Ta 1.81 -1.11 -0.64", "Ta -1.81 1.11 0.64", "Ta 0.00 -1.12 1.92", "Ta 0.00 1.12 -1.92", "Ta 2.86 1.18 -1.97", "Ta -2.86 -1.18 1.97", "Ta -0.93 3.50 -0.65", "Ta 0.93 -3.50 0.65", "Ta 0.93 -1.17 -3.36", "Ta -0.93 1.17 3.36", "Ta 2.85 -1.14 2.03", "Ta -2.85 1.14 -2.03", "Ta 1.93 3.57 -0.66", "Ta -1.93 -3.57 0.66", "Ta 3.88 1.18 0.70", "Ta -3.88 -1.18 -0.70", "Ta 0.00 -3.56 -2.07", "Ta 0.00 3.56 2.07", "Ta 1.92 1.18 3.46", "Ta -1.92 -1.18 -3.46"]}}, "run_times": ["PBEsol relaxation of the host alone in the dipole's cell, with a search for lower electronic states, in our DFT code (414 atoms): 88 s on one H200.", "a search of a defect's sites and shapes, with the learned potential PET-MAD, 2 runs (216 to 414 atoms): 109 to 427 s each on 16 vCPUs (AMD EPYC, Intel Xeon).", "PBEsol relaxation of the defect in the dipole's cell, with a search for lower electronic states, in our DFT code, 3 runs (415 atoms): 85 to 87 s each on one H100.", "PBEsol single point of the host alone in the dipole's cell, on a finer mesh, in our DFT code (414 atoms): 34 s on one H100.", "PBEsol single point of the defect in the dipole's cell, on a finer mesh, in our DFT code (415 atoms): 33 s on one H100.", "r²SCAN single point of the defect in the dipole's cell, with a search for lower electronic states, in our DFT code (415 atoms): 123 s on one H100.", "r²SCAN single point of the host alone in the dipole's cell, with a search for lower electronic states, in our DFT code (414 atoms): 118 s on one H100.", "RPBE single point of the defect in the dipole's cell, with a search for lower electronic states, in our DFT code (415 atoms): 69 s on one H100.", "RPBE single point of the host alone in the dipole's cell, with a search for lower electronic states, in our DFT code (414 atoms): 64 s on one H200.", "PBEsol relaxation of the host alone in the perfect supercell, with a search for lower electronic states, in our DFT code (216 atoms): 687 s on 16 vCPUs (AMD EPYC).", "PBEsol relaxation of the defect in the perfect supercell, with a search for lower electronic states, in our DFT code (217 atoms): 29 s on one H100.", "PBEsol single point of the host alone in the perfect supercell, on a finer mesh, in our DFT code (216 atoms): 20 s on one H200.", "PBEsol single point of the defect in the perfect supercell, on a finer mesh, in our DFT code (217 atoms): 23 s on one H100.", "r²SCAN single point of the defect in the perfect supercell, with a search for lower electronic states, in our DFT code (217 atoms): 41 s on one H100.", "r²SCAN single point of the host alone in the perfect supercell, with a search for lower electronic states, in our DFT code (216 atoms): 1,145 s on 16 vCPUs (AMD EPYC).", "RPBE single point of the defect in the perfect supercell, with a search for lower electronic states, in our DFT code (217 atoms): 25 s on one H100.", "RPBE single point of the host alone in the perfect supercell, with a search for lower electronic states, in our DFT code (216 atoms): 814 s on 16 vCPUs (AMD EPYC)."]}